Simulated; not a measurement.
{"material": "Pca2₁ ZrO₂(100) on P2₁3 RuGe(100)", "family": "junctions of semiconductors and insulators", "design": {"substrate": "RuGe", "film": "ZrO2 Pca2_1", "fit": 1}, "method": "One abrupt interface between two stoichiometric slabs in vacuum, at 0 K, with the film strained to the substrate. Each crystal was relaxed beforehand in r²SCAN+rVV10 in VASP. The learned potential PET-MAD ranked its faces and endings, and with D3 chose the arrangement, and but for a ferromagnet set the film's thinning and inner displacements and each slab's far face, which DFT holds as they are. r²SCAN+rVV10 in our DFT code (PAW, 480 eV, dipole correction) relaxed up to 6 Å on each side of the interface, and the same atoms of each slab alone, for up to three pairs of endings. The values are those of the pair with the highest work of separation less what its two cuts cost in the potential. Band edges are those of the unstrained bulk crystals in HSE06, plus any spin–orbit shift from r²SCAN in VASP, lined up by the atoms' potentials in each slab's middle, and followed to the interface along any field there.", "check_against_measurements": {"summary": "The valence offsets were compared with published measurements on 103 pairs, whatever face was measured, and the conduction offsets on 40, many of them derived from measured gaps. They were 0.91 and 0.93 eV off (root mean square). Half of the valence offsets were within 0.38 eV, but 19 missed by over 1 eV, and the worst by 3.9 eV. Sorted afterwards, those with a face that is said to be made neutral by a partly filled plane, or with a warning of a field, did no better than predicting no change, and those with a gap of over 6 eV were about 1.2 eV off. The work and the dipole are unchecked. About a fifth of the library was added after this comparison: most of its magnets, ordered alloys and semimetals, every crystal of over 24 atoms, and those with Pr, Nd or a noble gas.", "properties": {"valence offset": {"bar": "missed, with a mean error in a change of 0.92 eV, against a bar of 0.35 and 1.76 for predicting no change", "least_change_taken_as_resolved": "0.95 eV"}, "conduction offset": {"bar": "missed, with a mean error in a change of 0.70 eV, against a bar of 0.35 and 1.42 for predicting no change", "least_change_taken_as_resolved": "0.95 eV"}}}, "known_limit": "An outer plane is only partly filled on ZrO₂(100) (which keeps O of a plane of O₂). Such a face's bare levels may be far from a real surface's, and so may the line-up where the crystals hardly bond. The comparison with measurements didn't count these among its partly filled polar planes.", "warnings": ["Nothing tests whether the two crystals would react, or whether this interface could be grown. Other faces, endings or oxygen contents can give very different values."], "caution": "Some of these results are doubtful; see the notes after them.", "substrate": {"formula": "RuGe", "space_group": "P2_13", "lattice_lengths_A": [4.843, 4.843, 4.843], "face": "(100)", "cells_in_the_ending": 1, "outer_planes_before_relaxing": "RuGe, RuGe at 1.1 Å, RuGe at 2.5 Å", "hse06_gap_eV": 0.55, "spin_orbit_coupling_included": true, "bare_ionisation_energy_eV": 4.9, "bare_electron_affinity_eV": 4.35}, "film": {"formula": "ZrO2", "space_group": "Pca2_1", "lattice_lengths_A": [5.272, 5.064, 5.085], "face": "(100)", "cells_in_the_ending": 1, "outer_planes_before_relaxing": "O, O at 0.5 Å, Zr at 1.1 Å, Zr at 1.4 Å", "hse06_gap_eV": 5.5, "spin_orbit_coupling_included": true, "bare_ionisation_energy_eV": 8.6, "bare_electron_affinity_eV": 3.1}, "fit": "1 cell of ZrO₂(100) on 1 of RuGe(100), with [010] along [010], in 23.5 Å² and 82 atoms; the film is strained by −4.4% and −4.8% in the plane and +3.5% along its normal", "values": {"valence_offset_eV": -3.77, "conduction_offset_eV": 1.19, "work_of_separation_J_per_m2": 1.44, "shortest_distance_across_A": 1.93, "interface_dipole_eV": -0.06, "alignment": "straddling (type I), with the lower conduction edge in RuGe and the higher valence edge in RuGe"}, "standard_errors": {}, "definitions": {"valence_offset_eV": "The film's valence edge less the substrate's.", "conduction_offset_eV": "The film's conduction edge less the substrate's.", "work_of_separation_J_per_m2": "The energy to part the interface into two relaxed slabs, with the film still strained.", "shortest_distance_across_A": "The shortest distance between an atom of the substrate and one of the film.", "interface_dipole_eV": "How far joining raises the film's levels against the substrate's, from where a common vacuum level puts them."}, "search": ["the learned potential PET-MAD, with D3's dispersion, relaxed 64 placings, and has a work of separation of 1.67 J/m² for this one", "RuGe ends, before relaxing and in one cell of its face, in RuGe, RuGe at 1.1 Å, RuGe at 2.5 Å", "ZrO₂ ends, before relaxing and in one cell of its face, in O, O at 0.5 Å, Zr at 1.1 Å, Zr at 1.4 Å"], "other_endings": [], "bonding": "shortest distance across 1.93 Å (O–Ge, the film's atom first); contacts within 1.17 times their covalent radii and 0.7 Å of both atoms' shortest: O–Ge 4.3 per nm² at 1.93 Å, O–Ru 8.5 per nm² at 2.10–2.12 Å, Zr–Ru 4.3 per nm² at 3.42 Å", "structure": {"cell_A": [[4.843, 0.0, 0.0], [0.0, 4.843, 0.0], [0.0, 0.0, 56.0]], "symbols": "Ru Ge Ge Ru Ru Ge Ge Ru Ru Ge Ge Ru Ru Ge Ge Ru Ru Ge Ge Ru Ru Ge Ge Ru Ru Ge Ge Ru Ru Ge Ge Ru Ru Ge Ge Ru Ru Ge Ge Ru O O Zr Zr O O O O Zr Zr O O O O Zr Zr O O O O Zr Zr O O O O Zr Zr O O O O Zr Zr O O O O Zr Zr O O", "substrate_atoms": 40, "positions_from_the_learned_potential_A": [[1.58, 0.74, 6.76], [0.85, 3.15, 6.66], [3.99, 0.75, 7.39], [3.17, 3.1, 7.65], [0.63, 4.19, 8.97], [1.65, 1.68, 9.05], [3.21, 4.06, 9.92], [4.23, 1.8, 10.08], [1.81, 0.63, 11.31], [0.79, 3.21, 11.49], [4.05, 0.79, 12.33], [3.04, 3.04, 12.5], [0.62, 4.22, 13.74], [1.63, 1.63, 13.91], [3.21, 4.05, 14.75], [4.22, 1.8, 14.92], [1.8, 0.62, 16.16], [0.79, 3.21, 16.33], [4.05, 0.79, 17.17], [3.04, 3.04, 17.34], [0.62, 4.22, 18.58], [1.63, 1.63, 18.76], [3.21, 4.05, 19.59], [4.22, 1.8, 19.76], [1.8, 0.62, 21.01], [0.79, 3.21, 21.18], [4.05, 0.79, 22.01], [3.04, 3.04, 22.19], [0.62, 4.22, 23.43], [1.63, 1.63, 23.6], [3.2, 4.06, 24.43], [4.22, 1.81, 24.62], [1.81, 0.6, 25.85], [0.8, 3.2, 26.02], [4.09, 0.77, 26.83], [3.03, 3.0, 27.08], [0.62, 4.2, 28.29], [1.55, 1.68, 28.45], [3.0, 4.39, 29.1], [4.14, 1.7, 29.49], [3.48, 0.77, 49.34], [1.13, 3.47, 49.12], [2.32, 2.03, 48.36], [4.63, 4.51, 48.1], [0.77, 1.28, 47.44], [3.32, 3.23, 47.09], [3.3, 0.81, 46.65], [0.72, 3.8, 46.2], [4.62, 2.02, 45.64], [2.37, 4.45, 45.28], [1.47, 1.45, 44.76], [3.72, 3.22, 44.21], [3.74, 0.8, 43.99], [1.49, 3.93, 43.39], [2.38, 2.01, 42.91], [4.59, 4.43, 42.54], [0.63, 1.5, 42.06], [3.24, 3.21, 41.43], [3.24, 0.79, 41.3], [0.63, 3.93, 40.66], [4.59, 2.0, 40.19], [2.38, 4.43, 39.81], [1.49, 1.51, 39.33], [3.73, 3.21, 38.7], [3.73, 0.79, 38.57], [1.49, 3.93, 37.93], [2.38, 2.01, 37.46], [4.59, 4.43, 37.08], [0.63, 1.5, 36.6], [3.24, 3.2, 35.95], [3.24, 0.78, 35.81], [0.63, 3.92, 35.17], [4.6, 2.0, 34.73], [2.39, 4.41, 34.37], [1.5, 1.5, 33.87], [3.73, 3.18, 33.26], [3.72, 0.75, 33.05], [1.51, 3.92, 32.43], [2.35, 2.01, 32.02], [4.65, 4.47, 31.6], [0.61, 1.48, 31.14], [3.28, 3.23, 30.65]], "relaxed_positions_A": [[1.58, 0.74, 6.76], [0.85, 3.15, 6.66], [3.99, 0.75, 7.39], [3.17, 3.1, 7.65], [0.63, 4.19, 8.97], [1.65, 1.68, 9.05], [3.21, 4.06, 9.92], [4.23, 1.8, 10.08], [1.81, 0.63, 11.31], [0.79, 3.21, 11.49], [4.05, 0.79, 12.33], [3.04, 3.04, 12.5], [0.62, 4.22, 13.74], [1.63, 1.63, 13.91], [3.21, 4.05, 14.75], [4.22, 1.8, 14.92], [1.8, 0.62, 16.16], [0.79, 3.21, 16.33], [4.05, 0.79, 17.17], [3.04, 3.04, 17.34], [0.62, 4.22, 18.58], [1.63, 1.63, 18.76], [3.21, 4.05, 19.59], [4.22, 1.8, 19.76], [1.8, 0.62, 21.01], [0.79, 3.21, 21.18], [4.05, 0.79, 22.01], [3.04, 3.04, 22.19], [0.62, 4.22, 23.43], [1.63, 1.63, 23.6], [3.21, 4.05, 24.43], [4.22, 1.81, 24.61], [1.8, 0.61, 25.84], [0.81, 3.19, 26.04], [4.09, 0.76, 26.82], [3.05, 2.99, 27.06], [0.65, 4.21, 28.28], [1.55, 1.69, 28.47], [3.01, 4.42, 29.1], [4.12, 1.72, 29.55], [3.5, 0.81, 49.34], [1.16, 3.5, 49.13], [2.35, 2.07, 48.36], [4.66, 4.55, 48.1], [0.8, 1.32, 47.44], [3.35, 3.26, 47.09], [3.33, 0.84, 46.65], [0.75, 3.83, 46.2], [4.64, 2.05, 45.64], [2.4, 4.48, 45.28], [1.5, 1.49, 44.76], [3.75, 3.25, 44.21], [3.76, 0.83, 43.99], [1.52, 3.96, 43.39], [2.41, 2.04, 42.92], [4.62, 4.46, 42.54], [0.66, 1.54, 42.06], [3.27, 3.24, 41.43], [3.27, 0.82, 41.3], [0.66, 3.96, 40.66], [4.62, 2.04, 40.19], [2.4, 4.46, 39.81], [1.52, 1.54, 39.34], [3.76, 3.25, 38.7], [3.76, 0.83, 38.57], [1.52, 3.96, 37.93], [2.41, 2.04, 37.46], [4.62, 4.46, 37.08], [0.66, 1.54, 36.6], [3.26, 3.24, 35.97], [3.26, 0.81, 35.84], [0.65, 3.99, 35.18], [4.61, 2.03, 34.73], [2.41, 4.45, 34.36], [1.55, 1.58, 33.93], [3.77, 3.24, 33.26], [3.76, 0.8, 33.07], [1.54, 4.03, 32.44], [2.36, 2.05, 32.04], [4.68, 4.52, 31.59], [0.6, 1.57, 31.21], [3.25, 3.29, 30.65]], "largest_force_eV_per_A": 0.014}, "notes_on_the_results": {"warnings": ["Alone, the slab of RuGe has states deep in its gap, as a face that isn't fully reconstructed does. Its bare levels, the dipole and the work may therefore be far from a real surface's.", "In the slab of ZrO₂, the elements' potentials have shifted from the bulk's by amounts that differ by 0.37 eV, and their mean places its edges.", "The joined cell has next to no gap in r²SCAN, so the offsets depend on how the states there are filled."]}, "run_times": ["structure search with the learned potential PET-MAD and D3 (82 atoms): 184 s on 16 vCPUs (AMD EPYC).", "r²SCAN+rVV10 potentials and edges of a bulk crystal in our DFT code, 2 runs (8 to 12 atoms): 8 s each on 16 vCPUs (AMD EPYC, Intel Xeon).", "HSE06 band edges of a bulk crystal in our DFT code, 2 runs (8 to 12 atoms): 8 to 30 s each on 16 vCPUs (AMD EPYC, Intel Xeon).", "r²SCAN+rVV10 relaxation of a slab in our DFT code, 3 runs (40 to 82 atoms): 30 to 374 s each on 16 vCPUs (AMD EPYC).", "r²SCAN+rVV10 single point of a slab in our DFT code, 3 runs (40 to 82 atoms): 28 to 126 s each on 16 vCPUs (AMD EPYC)."]}